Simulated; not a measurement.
{"film": "amorphous InGaZnO₄ (cooled at 270 K/ps)", "defect": "an added N₂ molecule", "series": "N₂ molecules in amorphous InGaZnO₄ (cooled at 270 K/ps), from site to site", "method": "Plane-wave PAW DFT in our DFT code, at the one k-point (¼, ¼, ¼) and at the film's own fixed lattice. r²SCAN found the structures, with the middle of a smooth cutoff at 330 eV in the searches and then at 540 eV. HSE06, DD-PBE0 and HISS are single points at those structures, at 510 eV. DD-PBE0 has 1/ε∞ = 0.279 of exact exchange, by the film's calculated ε∞, and HISS is a double range-separated hybrid. An even number of electrons was relaxed without spin, and then tested for a lower magnetic state in r²SCAN, but not in the hybrids. \"HSE06, relaxed\" is no single point, but has each structure converged again in HSE06. At each charge DFT relaxed starting structures about the site. Where a first round of those gave a form of the wanted sort, with an even number of electrons, a learned potential proposed more. The lowest form of that sort was taken, which needn't be the lowest in the cell. Where hops were searched, it then settled, step by step, into any lower minimum that it reaches with its charge kept, either over less than 0.2 eV or, if that minimum is no hop away, by a way no higher than its lowest hop. The film wasn't annealed about it. Only whole, neutral N₂ was searched. The first starts lay within about 3.5 Å of the chosen O, and were followed wherever they relaxed to. No dispersion correction was added, which would lower a molecule's energy in the film. Its turning and rattling are treated as harmonic vibrations, which is crude in a wide void. A hop moves the defect by over 1.5 Å, or changes which anions are bonded to each other. It keeps its charge all the way, and in r²SCAN has a barrier back of at least 0.15 eV. Ways on which the charge leaves for a band weren't aimed at, and don't count. A hop may only cross the void that it's in, and leaving that can take several times as much, so the lowest doesn't show how mobile it is. It starts beside its cell's widest void, so the barriers to leaving that are probably higher than those between narrower places. A hop's barrier is r²SCAN's highest saddle over the start, with no zero-point energy or correction for images. Where it has several, those within 0.1 eV of that one were tested too, and some lower ones, as where its prefactor is large. Its rate adds the waiting time over any of them that lengthens the wait by a quarter or more in some method. An untested one may still be the slowest. A rate is along that one way, and counts no time in any minimum but the start. A hop's end may fall further. A single hop may be undone, so these aren't the activation energies of diffusion. Climbing-image nudged elastic bands (NEBs) ran towards the likeliest neighbouring minima. A saddle was sought at each hump, and any that converged was relaxed down both sides, until saddles, or NEBs with no hump, joined the two ends, or a few rounds had run. The lowest hops found are given, with each sort of end in turn. Rates are from harmonic transition-state theory with quantum modes and no thermal expansion, times Skodje and Truhlar's tunnelling factor for a parabolic barrier. A prefactor is one saddle's rate divided by exp(−barrier/kT), so it includes the zero-point energy, which the barrier leaves out. Every method's rate has r²SCAN's prefactor, in which any other mode within 15 cm⁻¹ of zero counts as 15. The modes are the whole cell's, at the lower cutoff. Structures and charges are r²SCAN's. A way that was still unjoined after a few rounds of NEBs was dropped, unless those put it under every joined hop, in which case more were run. In, Ga and Zn count as bonded to O, F or N within 2.65, 2.35 and 2.5 Å, and to Cl within 0.35 more. Two anions are bonded within 2.1 Å, or 2.3 with Cl. A metal's count of O leaves out an added O₂. Its bond to O is broken or made if it passes that length by 0.15 Å on both sides.", "film's_making": "The film is modelled by 8 cubic, periodic and stoichiometric cells of 168 atoms, with no surface and no hydrogen of their own. A learned potential cooled each from a melt, at 270 K/ps from 1,900 to 700 K, at no pressure. r²SCAN relaxed the cells to zero pressure, though a cube keeps a shear stress of about 1 GPa, and aged them: it put a vacancy (neutral, and +2) or a proton at each O, or a hydride beside each metal atom, relaxed, undid that and relaxed again, and kept any form that was over 0.04 eV lower with no O–O or metal–metal bond. A wider search can still find lower ones. A sputtered or ALD film isn't made so, and its structure may differ.", "known_errors": "At 14 sites of seven such defects in two compositions, r²SCAN's search was repeated with about twice the starts and paths. Two, of F and Cl in an O's place, found lower starts and hadn't ended. Of the others' 14 lowest barriers, eight stayed within 0.05 eV, and six fell, by 3 to 23%, so a lower hop is often missed. Converged again in cells four times as large, in r²SCAN at the lower cutoff, 13 barriers moved by 0.06 eV (root mean square; 4% of their mean), and one of them by about 20%. Another, which moves 26 atoms, didn't converge there. At the same structures, 94 r²SCAN barriers, none of them O₂'s, differed in VASP by 0.05 eV (root mean square; 4% of their mean), and the oxide ion's by 9%. Against the RPA at the same structures, 131 barriers of F, Cl, N₂ and the oxide ion differed by 8% in r²SCAN, 4% in HSE06, 5% in DD-PBE0 and 14% in HISS (root mean squares, over their mean of 1.3 eV). These defects' prefactors weren't tested, and nor was the harmonic approximation.", "lab_check": "We know of no measured barrier or rate that is surely this defect's, so these values are unchecked.", "cell": {"atoms": "In24 Ga24 Zn24 O96", "side_Å": 12.87, "film's_density_g/cm³": 5.75}, "site": "cell 4, site 151, an O that was chosen beside its cell's widest void", "charges": [{"charge": "0", "start": {"it_is": "an N₂ molecule", "bonds": ["N–N at 1.094 Å"], "its_anions": [{"atom": "N", "its_metals_(and_how_many_O_each_has)": "In at 2.62 Å (5 O)", "Bader_charge_e": -0.09}, {"atom": "N", "its_metals_(and_how_many_O_each_has)": "none", "Bader_charge_e": 0.04}]}, "search": "12 relaxations at neighbouring places, 9 NEBs and 8 saddles, some of which may be the same", "hops": [{"hop": "N₂ moves to another place", "its_move_Å": 4.28, "saddles_on_the_way": 3, "film's_change": {"furthest_move": "N by 4.41 Å", "move_over_0.5_Å": "2 N, 3 Zn, 6 O and 1 In", "bonds_broken": "1 In–O and 7 Zn–O", "bonds_made": "3 In–O, 1 Ga–O and 4 Zn–O"}, "saddle": {"its_unstable_mode_moves_most": "N", "bonds": ["N–N at 1.098 Å"], "its_anions": [{"atom": "N", "its_metals_(and_how_many_O_each_has)": "none", "Bader_charge_e": -0.06}, {"atom": "N", "its_metals_(and_how_many_O_each_has)": "none", "Bader_charge_e": -0.04}], "atoms_within_3.5_Å_of_the_moving_N_xyz": "N 0.00 0.00 0.00; N 0.59 0.89 -0.28; O 1.88 -0.98 1.09; Zn 0.33 -1.65 -1.96; Zn -1.60 1.00 -1.78; O -0.10 0.24 -2.68; O -1.76 2.13 -0.23; O 0.68 1.75 2.13; Zn 2.30 0.75 1.72; O -1.54 -2.05 -1.51; Zn 0.72 -2.11 2.06; In -0.41 3.15 1.02", "imaginary_wavenumber_cm⁻¹": 98}, "end": {"it_is": "an N₂ molecule", "bonds": ["N–N at 1.097 Å"], "its_anions": [{"atom": "N", "its_metals_(and_how_many_O_each_has)": "none", "Bader_charge_e": -0.04}, {"atom": "N", "its_metals_(and_how_many_O_each_has)": "none", "Bader_charge_e": -0.06}]}, "end_over_the_start_eV": {"r²SCAN": 0.66, "HSE06": 0.7, "DD-PBE0": 0.69, "HISS": 0.72, "HSE06, relaxed": 0.69}, "barrier_eV": {"r²SCAN": 1.65, "HSE06": 1.74, "DD-PBE0": 1.72, "HISS": 1.73, "HSE06, relaxed": 1.73}, "barrier's_range_across_methods": {"eV": 0.08, "percent_of_their_mean": 5}, "zero-point_change_eV": 0.01, "rates": {"100 °C": {"prefactor_THz": 1.6, "log10_of_the_rate_per_second": {"r²SCAN": -10.1, "HSE06": -11.3, "DD-PBE0": -11.1, "HISS": -11.1, "HSE06, relaxed": -11.1}, "range_in_decades": 1.1}, "250 °C": {"prefactor_THz": 1.7, "log10_of_the_rate_per_second": {"r²SCAN": -3.7, "HSE06": -4.5, "DD-PBE0": -4.4, "HISS": -4.4, "HSE06, relaxed": -4.4}, "range_in_decades": 0.8}, "400 °C": {"prefactor_THz": 1.8, "log10_of_the_rate_per_second": {"r²SCAN": -0.1, "HSE06": -0.8, "DD-PBE0": -0.7, "HISS": -0.7, "HSE06, relaxed": -0.7}, "range_in_decades": 0.6}}}], "barriers_of_the_other_hops_that_were_found,_in_r²SCAN_at_the_lower_cutoff_eV": [3.25]}], "note_on_the_runs": "A run of rough relaxations has up to four, with the time of all and the steps of the longest.", "run_times": ["rough r²SCAN relaxations of a search, in our DFT code, 3 runs (170 atoms): 896 to 4,656 s each on 4 vCPUs (AMD EPYC, Intel Xeon).", "rough r²SCAN bands, with their saddles and descents, in our DFT code, 9 runs (170 atoms): 587 to 4,373 s each on 4 vCPUs (AMD EPYC, Intel Xeon).", "r²SCAN saddle search and single point, in our DFT code (170 atoms): 245 s on 8 vCPUs (AMD EPYC).", "single points in HSE06, DD-PBE0, HISS, with the search for lower states, in our DFT code, 2 runs (170 atoms): 40 to 50 s each on one H100.", "HSE06 saddle search and single point, in our DFT code (170 atoms): 36 s on one H100.", "r²SCAN relaxation and single point, in our DFT code (170 atoms): 252 s on 8 vCPUs (AMD EPYC).", "HSE06 relaxation and single point, in our DFT code (170 atoms): 40 s on one H100.", "the whole cell's rough r²SCAN force constants, by finite differences, in our DFT code, 2 runs (170 atoms): 246 to 253 s each on one H100."]}